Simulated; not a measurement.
{"series": "Wet etching by F⁻ with NH₄⁺, with 3 further water molecules: Si–NHSiH₃, with OH or F on the centre", "what_changes": "the number of F groups on the centre", "about": "These values are gathered from the members' own records, and the series may have further members that aren't given here. A pair of members is compared in the methods that have both. The methods disagree on it if two put it in opposite orders, each by more than any stated margin, and it's otherwise too close to tell if one is within that margin. Signs are counted likewise. A percentage is null where the mean size is within the margin. Agreement between methods doesn't show that they're right.", "quantities": [{"quantity": "the free-energy barrier at 25 °C, in kJ/mol, as the largest rise from the separate reactants, their complex or an intermediate", "methods_and_checks": ["Each cluster is a free molecule, whose name gives the bond that breaks after a dash, or as atoms 1 and 2 of its SMILES, and one step's rate isn't a film's etch rate. The functionals' values are def2-TZVPD single points by PySCF 2.15.1, in SMD water unless another continuum is named, on B3LYP-D4's structures, which a learned potential proposed, and with B3LYP-D4's vibrations. Any CCSD(T) is Psi4 1.11's DLPNO, with MP2's correction to the basis limit and ωB97M-V's solvation. The separate reactants are the cluster alone, and the etchant with its waters, each at 1 mol/L but for water, which is pure. Every method's barrier is along the path whose top is the lowest found by ωB97M-V, though it may start from a minimum beside that path, and every method's highest free energy is on that same path, which needn't be the lowest by the other methods. These calculations missed their check against measurements. ωB97M-V's barriers are 13 kJ/mol (17%) off on average for molecules in water, and order 49 of 53 clearly different pairs rightly, but its differences are about as far off as the measured ones are large. Against films' etch rates it's 27 kJ/mol (30%) off for Si, Ge and their compounds, and 44 (54%) too low for metals' oxides. It orders only 24 of 35 clear pairs of films rightly, and wrongly makes nitride faster than silica in dilute HF, and Ge slower than Si in H₂O₂.", "The etchant's parts start together, and the cost of bringing them together from a dilute bath is left out."], "members": [{"member": "Si(OH)₃–NHSiH₃", "note": "Associative. Its zero leaves out the coming together of F⁻ and NH₄⁺ from a dilute bath, whose free energy is −6 kJ/mol by ωB97M-V at 1 mol/L, from three waters round each.", "ωB97M-V": 50.4, "PBE0-D3(BJ)": 52.4, "r²SCAN-D4": 45.0, "LC-ωPBE-D3(BJ)": 56.6, "ωB97M-V in C-PCM": 45.1}, {"member": "Si(OH)₂F–NHSiH₃", "note": "Associative. Its zero leaves out the coming together of F⁻ and NH₄⁺ from a dilute bath, whose free energy is −6 kJ/mol by ωB97M-V at 1 mol/L, from three waters round each.", "ωB97M-V": 38.5, "PBE0-D3(BJ)": 37.3, "r²SCAN-D4": 31.9, "LC-ωPBE-D3(BJ)": 42.4, "ωB97M-V in C-PCM": 31.8}, {"member": "SiF₃–NHSiH₃", "note": "Associative. Its zero leaves out the coming together of F⁻ and NH₄⁺ from a dilute bath, whose free energy is −6 kJ/mol by ωB97M-V at 1 mol/L, from three waters round each.", "ωB97M-V": 37.3, "PBE0-D3(BJ)": 42.2, "r²SCAN-D4": 38.6, "LC-ωPBE-D3(BJ)": 39.8, "CCSD(T)": 43.3, "ωB97M-V in C-PCM": 35.6}], "agreement": {"margin": 4.0, "all methods": {"on_each_member's_sign": {"agree": 3, "disagree": 0}, "on_each_pair's_order": {"agree": 2, "disagree": 0, "too_close_to_tell": 1}}, "PBE0-D3(BJ) against ωB97M-V": {"on_each_member's_sign": {"agree": 3, "disagree": 0}, "on_each_pair's_order": {"agree": 2, "disagree": 0, "too_close_to_tell": 1}, "mean_difference": 1.9, "mean_absolute_difference_as_percent_of_the_mean_size": 6.4, "mean_absolute_difference_in_changes_between_members_as_percent_of_their_mean_size": 46.6}, "r²SCAN-D4 against ωB97M-V": {"on_each_member's_sign": {"agree": 3, "disagree": 0}, "on_each_pair's_order": {"agree": 2, "disagree": 0, "too_close_to_tell": 1}, "mean_difference": -3.57, "mean_absolute_difference_as_percent_of_the_mean_size": 10.5, "mean_absolute_difference_in_changes_between_members_as_percent_of_their_mean_size": 60.3}, "LC-ωPBE-D3(BJ) against ωB97M-V": {"on_each_member's_sign": {"agree": 3, "disagree": 0}, "on_each_pair's_order": {"agree": 2, "disagree": 0, "too_close_to_tell": 1}, "mean_difference": 4.2, "mean_absolute_difference_as_percent_of_the_mean_size": 10.0, "mean_absolute_difference_in_changes_between_members_as_percent_of_their_mean_size": 28.2}, "ωB97M-V in C-PCM against ωB97M-V": {"on_each_member's_sign": {"agree": 3, "disagree": 0}, "on_each_pair's_order": {"agree": 2, "disagree": 0, "too_close_to_tell": 1}, "mean_difference": -4.57, "mean_absolute_difference_as_percent_of_the_mean_size": 10.9, "mean_absolute_difference_in_changes_between_members_as_percent_of_their_mean_size": 38.2}}}, {"quantity": "the path's highest free energy above the separate reactants at 25 °C, in kJ/mol", "methods_and_checks": ["Each cluster is a free molecule, whose name gives the bond that breaks after a dash, or as atoms 1 and 2 of its SMILES, and one step's rate isn't a film's etch rate. The functionals' values are def2-TZVPD single points by PySCF 2.15.1, in SMD water unless another continuum is named, on B3LYP-D4's structures, which a learned potential proposed, and with B3LYP-D4's vibrations. Any CCSD(T) is Psi4 1.11's DLPNO, with MP2's correction to the basis limit and ωB97M-V's solvation. The separate reactants are the cluster alone, and the etchant with its waters, each at 1 mol/L but for water, which is pure. Every method's barrier is along the path whose top is the lowest found by ωB97M-V, though it may start from a minimum beside that path, and every method's highest free energy is on that same path, which needn't be the lowest by the other methods. These calculations missed their check against measurements. ωB97M-V's barriers are 13 kJ/mol (17%) off on average for molecules in water, and order 49 of 53 clearly different pairs rightly, but its differences are about as far off as the measured ones are large. Against films' etch rates it's 27 kJ/mol (30%) off for Si, Ge and their compounds, and 44 (54%) too low for metals' oxides. It orders only 24 of 35 clear pairs of films rightly, and wrongly makes nitride faster than silica in dilute HF, and Ge slower than Si in H₂O₂.", "The etchant's parts start together, and the cost of bringing them together from a dilute bath is left out."], "members": [{"member": "Si(OH)₃–NHSiH₃", "ωB97M-V": 50.4, "PBE0-D3(BJ)": 52.4, "r²SCAN-D4": 45.0, "LC-ωPBE-D3(BJ)": 56.6, "ωB97M-V in C-PCM": 45.1}, {"member": "Si(OH)₂F–NHSiH₃", "ωB97M-V": 38.5, "PBE0-D3(BJ)": 37.3, "r²SCAN-D4": 31.9, "LC-ωPBE-D3(BJ)": 42.4, "ωB97M-V in C-PCM": 31.8}, {"member": "SiF₃–NHSiH₃", "ωB97M-V": 30.0, "PBE0-D3(BJ)": 29.8, "r²SCAN-D4": 24.8, "LC-ωPBE-D3(BJ)": 33.9, "CCSD(T)": 34.4, "ωB97M-V in C-PCM": 29.3}], "agreement": {"margin": 4.0, "all methods": {"on_each_member's_sign": {"agree": 3, "disagree": 0}, "on_each_pair's_order": {"agree": 2, "disagree": 0, "too_close_to_tell": 1}}, "PBE0-D3(BJ) against ωB97M-V": {"on_each_member's_sign": {"agree": 3, "disagree": 0}, "on_each_pair's_order": {"agree": 3, "disagree": 0}, "mean_difference": 0.2, "mean_absolute_difference_as_percent_of_the_mean_size": 2.9, "mean_absolute_difference_in_changes_between_members_as_percent_of_their_mean_size": 15.7}, "r²SCAN-D4 against ωB97M-V": {"on_each_member's_sign": {"agree": 3, "disagree": 0}, "on_each_pair's_order": {"agree": 3, "disagree": 0}, "mean_difference": -5.73, "mean_absolute_difference_as_percent_of_the_mean_size": 14.5, "mean_absolute_difference_in_changes_between_members_as_percent_of_their_mean_size": 6.9}, "LC-ωPBE-D3(BJ) against ωB97M-V": {"on_each_member's_sign": {"agree": 3, "disagree": 0}, "on_each_pair's_order": {"agree": 3, "disagree": 0}, "mean_difference": 4.67, "mean_absolute_difference_as_percent_of_the_mean_size": 11.8, "mean_absolute_difference_in_changes_between_members_as_percent_of_their_mean_size": 11.3}, "ωB97M-V in C-PCM against ωB97M-V": {"on_each_member's_sign": {"agree": 3, "disagree": 0}, "on_each_pair's_order": {"agree": 2, "disagree": 0, "too_close_to_tell": 1}, "mean_difference": -4.23, "mean_absolute_difference_as_percent_of_the_mean_size": 10.7, "mean_absolute_difference_in_changes_between_members_as_percent_of_their_mean_size": 29.4}}}]}